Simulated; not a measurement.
{"formula": "Y8Ge5S", "space_group": "I-4", "property": "plasma frequency and Fermi velocity", "method": {"name": "r²SCAN", "program": "The DFT code and BoltzTraP2 26.3.1", "known_error": "In our tests on 28 metals, its plasma frequencies missed the measured ones by 13% in the median and were mostly too high, most of all in the magnets Fe and FeSn, at 1.7 and 2.6 times the measured."}, "notes": ["BoltzTraP2 interpolated the bands from 242 irreducible k-points. The sums over the Fermi surface are at 300 K, without spin–orbit coupling. The plasma frequency is Drude's, unscreened. All electrons are taken to have one mean free path λ, which isn't calculated. Correlations that make electrons heavier are left out.", "These are the figures of the magnetic order that is given, and can change much with that order."], "caution": "The crystal's structure or ground state is in some doubt; see the notes after the results.", "values": {"plasma_frequency_eV": 1.53, "rms_fermi_velocity_1e5_m_per_s": 2.02, "resistivity_times_mean_free_path_1e-16_ohm_m2": 44.6, "lowest_plasma_frequency_eV": 1.51, "highest_plasma_frequency_eV": 1.58, "resistivity_times_mean_free_path_along_best_axis_1e-16_ohm_m2": 42.7, "resistivity_times_mean_free_path_along_worst_axis_1e-16_ohm_m2": 45.6, "spin_polarisation_of_current_percent": 89}, "structure": {"cell": {"a": 8.738, "c": 8.864}, "sites": [["Y", "8g", 0.0704, 0.3132, 0.9349], ["Y", "8g", 0.0642, 0.1883, 0.3057], ["Ge", "2a", 0, 0, 0], ["Ge", "8g", 0.1252, 0.2499, 0.6214], ["S", "2c", 0, 0.5, 0.25]], "relaxed_in": "r²SCAN", "starting_structure": "a guess, made by putting other elements into a known structure and scaling its cell"}, "ground_state": {"method": "r²SCAN", "program": "dft", "energy_above_hull_meV_per_atom": 71, "magnetic_order": "ferromagnetic"}, "notes_on_the_results": {"notes": ["The plasma frequency is 1.51 eV in the ab plane and 1.58 along c, with a root mean square of 1.53.", "The resistivity times λ is 45.6 × 10⁻¹⁶ Ω m² in the ab plane and 42.7 along c, with a harmonic mean of 44.6.", "The mean plasma frequency is 1.49 eV for the majority spin and 0.36 eV for the minority spin, which add in squares. In these sums the two spins have 0.48 and 0.05 states per eV and atom, with root-mean-square velocities of 2.06 and 1.57 × 10⁵ m/s. With one relaxation time, the current's spin polarisation is 89%, in favour of the majority spin.", "The remaining notes are on the crystal's structure and ground state.", "DFT often gives a metal weak moments that the real one lacks, so this one's may not be real."]}, "run_times": {"this_property": ["r²SCAN single point with band energies, 5 runs (14 atoms, 256 k-points, spin-polarised): from 27 s (bands at 36 k-points) to 1.9 min (bands at 320 k-points) on 16 vCPUs, summing to 6.3 min.", "BoltzTraP2, band interpolation and Boltzmann transport, 3 runs (14 atoms, 18 bands): from 4 s (36 irreducible k-points) to 4 s (242 irreducible k-points) on 4 vCPUs (AMD EPYC), summing to 12 s.", "Together these used 1.7 vCPU-hours."]}}